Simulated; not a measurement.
{"formula": "La7Pt2Te2", "space_group": "Imm2", "property": "magnetic ground state among collinear orders", "method": {"name": "r²SCAN", "program": "dft", "known_error": "On metals with no moment on V to Ni or in an f shell in our tests, it told rightly whether a magnet has a net moment or is an antiferromagnet in 4 of 7, gave moments to 7 of 18 that have no magnetic order, and made weak magnets' moments several times too large. Its competing phases and elements may have used any of our builds. Put on one zero, their energies agreed within 0.13 meV per atom in nine of ten, but about one magnetic run in fifty ended in another state."}, "notes": ["The moments are spins alone, and a site's is that within a sphere whose radius is about 0.4 of its atom's shortest bond.", "A label such as La1 counts that element's sites, in the structure's order.", "The values with spin–orbit coupling rest on a further run, with no atom moved and the spins started along c. All the others leave it out.", "The polarisation is averaged over about 0.1 eV.", "r²SCAN can give a metal moments that are too large, or that the real one lacks, and can choose the wrong order."], "caution": "Some of these results are doubtful; see the notes after them.", "structure": {"cell": {"a": 4.136, "b": 16.721, "c": 10.245}, "sites": [["La", "2a", 0, 0, 0], ["La", "4d", 0, 0.1283, 0.4147], ["La", "4d", 0, 0.3157, 0.6125], ["La", "4d", 0, 0.3524, 0.2582], ["Pt", "4d", 0, 0.2406, 0.9231], ["Te", "2a", 0, 0, 0.6698], ["Te", "2b", 0, 0.5, 0.757]], "relaxed_in": "r²SCAN", "starting_structure": "a guess, made by putting other elements into another crystal's structure, and relaxing or resizing it with learned potentials"}, "values": {"magnetic_order": "ferrimagnetic", "kind_of_order_is_decided_in_this_method": false, "net_moment_μB_per_formula_unit": 0.07, "magnetisation_T": 0.002, "site_moments_μB": {"La1": 0.32, "La2": -0.03, "La3": -0.03, "La4": -0.07}, "spin_polarisation_at_fermi_level_percent": 0, "with_spin_orbit": {"sizes_of_spin_moments_μB": {"La": {"from": 0.03, "to": 0.34}}, "net_spin_moment_μB_per_formula_unit": 0.22}, "without_it_on_the_same_k_points": {"sizes_of_spin_moments_μB": {"La": {"from": 0.02, "to": 0.35}}, "net_spin_moment_μB_per_formula_unit": 0.3}, "list_of_orders": [{"order": "parallel spins", "energy_meV_per_magnetic_atom": 0}, {"order": "no moments", "energy_meV_per_magnetic_atom": 67}]}, "ground_state": {"method": "r²SCAN", "program": "dft", "energy_above_hull_meV_per_atom": 54}, "notes_on_the_results": {"notes": ["A rougher run with slight opposed spins ended close enough in energy to parallel spins that those may not be the lowest, so the kind of order isn't decided.", "By their coarse meshes of k-points, the list's energies can be several meV off.", "The sites' moments are largely cancelled by an opposed spin that is spread over the other atoms and between them.", "This is the lowest state found from five collinear starts. The list's distances and energies, per magnetic atom, are from rougher runs with fewer k-points, on the structure relaxed from parallel spins. With the two compared states relaxed and with the full k-points, the best other state whose large spins aren't parallel lies 45 meV per magnetic atom higher. One rougher run, whose opposed spins are slight within the atomic spheres, ended 4.3 meV per magnetic atom above parallel spins, and isn't counted among the other states. So parallel spins may lead by less or not at all. The atoms that count as magnetic here are 1/7 of the La."]}}